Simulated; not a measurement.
{"property": "local vibrational modes of a defect", "host": "diamond", "formula": "C", "defect": "an interstitial B", "symbol": "B_i", "charge": "+1", "space_group_of_the_host": "Fd-3m", "series": ["Local modes of an interstitial atom in diamond", "Local modes of B_i in diamond, by charge", "Local modes of B_i(+1) across hosts"], "method": "Every value is calculated by DFT, and not measured, in the plane-wave PAW program VASP 6.6.1, and is in the meta-GGA r²SCAN unless it's under another method's name. The cell has 96 sites, on the lattice of r²SCAN in our DFT code, with one mean-value k-point, a cutoff of 500 eV and the PAW files B_GW and C_GW_new. Its charge has a uniform background, and its forces no correction for that. Each run began with a rough one in PBEsol, from neutral atoms, whose mismatch in charge can set off a BRMIX warning there. The form and spin that it starts from were the lowest at this charge in HSE06, in a search of many sites, shapes and spins in our DFT code, in which this charge is stable for some Fermi levels. That leaves out states whose carrier spreads into the host's bands. Such a search misses a lower form in about 4% of cases. r²SCAN relaxed that start, and moved the light atom (B#1) by ±0.02 Å along three axes. The other force constants began as the perfect supercell's in r²SCAN, with guessed springs for new bonds. Those that a local mode needs were then calculated, by further moves along it, until at least 95% of it lay along calculated moves. That analysis is by our own code. To compare methods, the screened hybrid HSE06 and the GGAs PBEsol and RPBE were each set to relax the defect in that cell, and to move it there along the highest of those modes, up to three (only the highest of a degenerate set), allowing for a small change in their shape. All keep that one lattice. Each method's own would change its values. There is no dispersion term, spin–orbit coupling, temperature or zero-point expansion of the lattice.", "lab_check": "For modes of heavier atoms, r²SCAN passed a check against 45 measured lines in semiconductors, with none in an oxide. It found no mode for one. Its harmonic values of the rest were 2.0% off on average and 9% at worst, and its changes between defects in one host were 8% off, with the right sign in 269 of the 270 that were over 3%. HSE06 was about 2% off, and PBEsol and RPBE 3 to 4% too low. Over both H and heavier atoms, 45 isotope shifts were 4.6% off. Most of the measured lines were read in abstracts, reviews and tables, and no mode in a gap of the host's bands was among them.", "known_error": "In 95 defects in oxides, nitrides and other crystals with wide gaps, a cell of about twice this size changed local modes by 0.5% on average and 2.6% at most, but for one that relaxed otherwise. A 2×2×2 k-mesh changed those of about 120 defects by 0.2% on average and 3% at most. Harder PAW files at 950 eV changed 115 defects' modes by 0.5% on average and 7% at most. Moving every atom changed three defects' by at most 0.2%. A mode near a band's edge can count as local in one cell and not in another, and one can be missed if it's weakly localised, above all in a gap, or if it lies mostly on a displaced neighbour. Under 1,000 cm⁻¹ HSE06's values, which come from its forces, are now and then rough. ", "definitions": "A local mode here lies outside the perfect crystal's phonon bands (over 1% above their top, or in a gap and 2.5% clear of them), and has at least 30% of its kinetic energy on the light atoms and their neighbours. The defect's other atoms may have modes of their own, which are given apart, and only where they were calculated and lie over 2% above the bands. The point group is that of the atoms within about 3 Å of the defect, to 0.05 Å. Modes that it makes degenerate are given as one, at their mean, since the cell's shape and its k-points can split them, and can lower the point group too. Wavenumbers are harmonic unless they're called anharmonic, and are for each element's commonest isotope. Whether a mode shows in infrared absorption or Raman scattering isn't calculated. A light atom's force constants and own wavenumbers are with every other atom held, along its three principal axes, and aren't lines of a spectrum. Its quartiles are those of the wavenumbers among which its kinetic energy along that axis is shared once all atoms move. Inside the host's bands these are rough, since they rest mostly on the perfect crystal's force constants, and are no sharp lines. A small v is a vacancy.", "notes": ["It probably has at least one mode outside the host's bands that wasn't calculated, and so isn't listed.", "In the search r²SCAN preferred a somewhat different structure, so in r²SCAN this one may be metastable."], "structure_in_r²SCAN": {"shape": "One B lies 0.69 Å from a 4-fold site of C, with 3 C at 1.32 to 1.47 Å. Of the host's other atoms, these have drawn apart: C–C from 1.54 to 2.25 Å and C–C from 1.54 to 2.17 Å.", "point_group": "Cs, but within 0.15 Å of C2v", "atoms_Å": {"B#1": "0.000 0.000 0.000", "C#2": "-0.038 -1.318 -0.045", "C#3": "0.971 0.408 0.983", "C#4": "-1.015 0.366 -1.004"}, "largest_force_left_eV/Å": 0.006}, "electrons_in_r²SCAN": {"net_spin_μB": 0, "least_gap_within_one_spin_at_the_k_point_eV": 2.03, "energies_of_other_net_spins_above_it_unrelaxed_eV": {"2 μB": 1.93}}, "top_of_the_host's_phonon_bands_in_r²SCAN": "1349 cm⁻¹, from the force constants of a perfect cell of 216 sites.", "local_modes": [{"r²SCAN_wavenumber_cm⁻¹": 1834, "degeneracy": 1, "lies": "36% above the host's phonon bands", "motion": "It mainly stretches C#2–B#1.", "shares_of_its_kinetic_energy": {"B#1": 0.51, "C#2": 0.47}, "moves_for_a_longest_of_1": {"B#1": "0.12 0.98 0.13", "C#2": "-0.03 -0.92 -0.05", "C#3": "-0.09 -0.05 -0.10"}, "changes_of_bonds_with_those_moves": {"B#1–C#2": 1.91, "B#1–C#3": -0.59}, "direction_of_B#1's_move": "10° from a ⟨100⟩ direction", "isotopes_in_r²SCAN": [{"change": "¹⁰B in place of ¹¹B at B#1", "wavenumber_cm⁻¹": 1880, "shift_cm⁻¹": 46.1}, {"change": "¹³C in place of ¹²C at C#2", "wavenumber_cm⁻¹": 1801, "shift_cm⁻¹": -33.2}], "by_method_cm⁻¹": {"r²SCAN": 1834, "HSE06": 1832, "PBEsol": 1787, "RPBE": 1797}, "methods'_range_as_%_of_their_mean": 2.6}, {"r²SCAN_wavenumber_cm⁻¹": 1523, "degeneracy": 1, "lies": "13% above the host's phonon bands", "shares_of_its_kinetic_energy": {"B#1": 0.43, "C#3": 0.35, "C#4": 0.16, "C#2": 0.02}, "moves_for_a_longest_of_1": {"B#1": "-0.70 0.10 -0.70", "C#2": "-0.08 -0.21 -0.05", "C#3": "0.57 0.27 0.58", "C#4": "0.41 -0.17 0.38"}, "changes_of_bonds_with_those_moves": {"B#1–C#2": 0.27, "B#1–C#3": 1.78, "B#1–C#4": -1.57}, "direction_of_B#1's_move": "6° from a ⟨110⟩ direction", "isotopes_in_r²SCAN": [{"change": "¹⁰B in place of ¹¹B at B#1", "wavenumber_cm⁻¹": 1556, "shift_cm⁻¹": 33.1}, {"change": "¹³C in place of ¹²C at C#3", "wavenumber_cm⁻¹": 1503, "shift_cm⁻¹": -19.3}], "by_method_cm⁻¹": {"r²SCAN": 1523, "HSE06": 1531, "PBEsol": 1496, "RPBE": 1508}, "methods'_range_as_%_of_their_mean": 2.3}], "light_atoms_in_r²SCAN": [{"atom": "B#1", "neighbours_Å": {"C#2": 1.319, "C#3": 1.441, "C#4": 1.474}, "principal_axes": [{"axis": "-0.14 -0.98 -0.15", "force_constant_eV/Å²": 79.6, "own_wavenumber_cm⁻¹": 1402, "quartiles_cm⁻¹": [510, 1830, 1830]}, {"axis": "0.69 -0.20 0.69", "force_constant_eV/Å²": 51.3, "own_wavenumber_cm⁻¹": 1125, "quartiles_cm⁻¹": [420, 1070, 1520]}, {"axis": "0.71 0.01 -0.71", "force_constant_eV/Å²": 10.7, "own_wavenumber_cm⁻¹": 514, "quartiles_cm⁻¹": [440, 460, 530]}]}], "bonds_by_method_Å": {"B#1–C#2": {"r²SCAN": 1.319, "HSE06": 1.323, "PBEsol": 1.329, "RPBE": 1.328}}, "host_crystal": {"primitive_cell_Å": ["0.0000 1.7799 -1.7799", "-1.7799 -1.7799 0.0000", "0.0000 1.7799 1.7799"], "supercell_matrices": {"96 sites": [[2, 4, 4], [0, 4, 1], [-2, 0, 3]]}}, "run_times": ["r²SCAN relaxation, force constants and local modes, in VASP, in the small cell (97 atoms): 1,349 s on 16 vCPUs (AMD EPYC).", "HSE06 relaxation and displacements, in VASP, in the small cell (97 atoms): 1,073 s on 16 vCPUs (AMD EPYC).", "PBEsol relaxation and displacements, in VASP, in the small cell (97 atoms): 254 s on 16 vCPUs (AMD EPYC).", "RPBE relaxation and displacements, in VASP, in the small cell (97 atoms): 235 s on 16 vCPUs (AMD EPYC).", "r²SCAN single point at another spin, in VASP, in the small cell (97 atoms): 152 s on 16 vCPUs (AMD EPYC)."]}